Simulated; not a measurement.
{"series": "Local modes of La_Hf–N_O in Hf₀.₅Zr₀.₅O₂ in hafnia's polar orthorhombic form, with Hf and Zr in alternate (001) planes, by charge", "what_changes": "the charge", "about": "These values are gathered from the members' own records, and the series may have further members that aren't given here. A pair of members is compared in the methods that have both. The methods disagree on it if two put it in opposite orders, each by more than any stated margin, and it's otherwise too close to tell if one is within that margin. Signs are counted likewise. A percentage is null where the mean size is within the margin. Agreement between methods doesn't show that they're right.", "quantities": [{"quantity": "the harmonic wavenumber of the highest local vibrational mode of the defect's light atoms and their neighbours, in cm⁻¹", "methods_and_checks": ["Plane-wave PAW DFT in VASP, by finite displacements, in cells of 64 to 224 sites. Each method relaxes the defect itself, on one fixed lattice. A mode counts as local only outside the host's phonon bands, so a defect with none may still vibrate faster than one whose mode lies in a gap between them. Another method's value is for the mode that is highest in r²SCAN, though it may not be that method's own highest. It's r²SCAN's value times their ratio, which may be from a smaller cell or fewer k-points. A small v is a vacancy. For modes of heavier atoms, r²SCAN passed a check against 45 measured lines in semiconductors, with none in an oxide. It found no mode for one. Its harmonic values of the rest were 2.0% off on average and 9% at worst, and its changes between defects in one host were 8% off, with the right sign in 269 of the 270 that were over 3%. HSE06 was about 2% off, and PBEsol and RPBE 3 to 4% too low."], "members": [{"member": "0", "note": "In r²SCAN it lies 4% above the host's phonon bands, but so near them that the longest longitudinal optical waves, which the cell lacks, may reach it. The light atom with the largest share is N (49%), which is nearest to O at 1.52 Å and Zr at 2.13 Å.", "r²SCAN": 813.0, "HSE06": 877.0, "PBEsol": 824.0, "RPBE": 793.0}, {"member": "+2", "note": "In r²SCAN it lies 23% above the host's phonon bands. The light atom with the largest share is N (55%), which is nearest to O at 1.44 Å and O at 1.45 Å.", "r²SCAN": 967.0, "HSE06": 1021.0, "PBEsol": 956.0, "RPBE": 937.0}], "agreement": {"margin": 10.0, "all methods": {"on_each_member's_sign": {"agree": 2, "disagree": 0}, "on_each_pair's_order": {"agree": 1, "disagree": 0}}, "HSE06 against r²SCAN": {"on_each_member's_sign": {"agree": 2, "disagree": 0}, "on_each_pair's_order": {"agree": 1, "disagree": 0}, "mean_difference": 59.0, "mean_absolute_difference_as_percent_of_the_mean_size": 6.6, "mean_absolute_difference_in_changes_between_members_as_percent_of_their_mean_size": 6.5}, "PBEsol against r²SCAN": {"on_each_member's_sign": {"agree": 2, "disagree": 0}, "on_each_pair's_order": {"agree": 1, "disagree": 0}, "mean_difference": 0.0, "mean_absolute_difference_as_percent_of_the_mean_size": 1.2, "mean_absolute_difference_in_changes_between_members_as_percent_of_their_mean_size": 14.3}, "RPBE against r²SCAN": {"on_each_member's_sign": {"agree": 2, "disagree": 0}, "on_each_pair's_order": {"agree": 1, "disagree": 0}, "mean_difference": -25.0, "mean_absolute_difference_as_percent_of_the_mean_size": 2.8, "mean_absolute_difference_in_changes_between_members_as_percent_of_their_mean_size": 6.5}}}]}